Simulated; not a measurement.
{"material": "P6₃mc ZnS(0001)A [4H polytype] on Fm-3m CaF₂(111)", "family": "junctions of semiconductors and insulators", "design": {"substrate": "CaF2", "film": "ZnS P6_3mc", "fit": 1}, "method": "One abrupt interface between two stoichiometric slabs in vacuum, at 0 K, with the film strained to the substrate. Indices are on the axes of each space group's standard setting. Each crystal was relaxed beforehand in r²SCAN+rVV10 in VASP. The learned potential PET-MAD ranked its faces and endings, and with D3 chose the arrangement, and but for magnetic metals and some other magnets set the film's thinning and inner displacements and each slab's far face, which DFT holds as they are. r²SCAN+rVV10 in our DFT code (PAW, 480 eV, dipole correction) relaxed up to 6 Å on each side of the interface, and the same atoms of each slab alone, for up to three pairs of endings. The values are those of the pair with the highest work of separation less the cost of its two cuts, which is the potential's less what the bare slabs gain in DFT. A further search with PET-MAD and D3 then tried ZnS(0001)A with a further neutral ending. Its best pair of endings was relaxed in the same way, with its next if that was within 0.5 J/m², unless the potential put them over 1.5 J/m² behind the first search's best. They're ranked against single points of the first search's leading pair on that build, whose relaxed bare substrate they use where they share it. In that ranking the cuts' costs are from the bare slabs' DFT energies. Any lead of under 0.4 J/m² then counts as a tie, as does one against a further pair that rests on the cost of a slab whose two faces are unlike. Band edges are those of the unstrained bulk crystals in HSE06, plus any spin–orbit shift, lined up by the atoms' potentials in each slab's middle, and followed to the interface along any field there. The spin–orbit shifts of ZnS are from r²SCAN in VASP.", "check_against_measurements": {"summary": "The valence offsets were compared with published measurements on 103 pairs, whatever face was measured, and the conduction offsets on 40, many of them derived from measured gaps. They were 0.91 and 0.93 eV off (root mean square). Half of the valence offsets were within 0.38 eV, but 19 missed by over 1 eV, and the worst by 3.9 eV. Sorted afterwards, those with a face that is said to be made neutral by a partly filled plane, or with a warning of a field, did no better than predicting no change, and those with a gap of over 6 eV were about 1.2 eV off. The work and the dipole are unchecked. About a fifth of the library was added after this comparison: most of its magnets, ordered alloys and semimetals, every crystal of over 24 atoms, and those with Pr, Nd or a noble gas.", "properties": {"valence offset": {"bar": "missed, with a mean error in a change of 0.92 eV, against a bar of 0.35 and 1.76 for predicting no change", "least_change_taken_as_resolved": "0.95 eV"}, "conduction offset": {"bar": "missed, with a mean error in a change of 0.70 eV, against a bar of 0.35 and 1.42 for predicting no change", "least_change_taken_as_resolved": "0.95 eV"}}}, "known_limit": "Our DFT code often warns that a k-mesh, which is shifted off Γ, lacks the crystal's symmetry. For 107 bulk crystals with that warning, the HSE06 gaps were within 0.1 eV of VASP's. Its effect on the slabs is untested.", "warnings": ["Nothing tests how far the two crystals would react in time, or whether this interface could be grown. Other faces, endings or oxygen contents can give very different values."], "caution": "Some of these results are doubtful; see the notes after them.", "substrate": {"formula": "CaF2", "space_group": "Fm-3m", "lattice_lengths_A": [5.427, 5.427, 5.427], "face": "(111)", "cells_in_the_ending": 1, "outer_planes_before_relaxing": "F, Ca at 0.8 Å, F at 1.6 Å", "on_the_relaxed_bare_face": "each element's outermost atom lies at a depth of 0.0 Å for F and 0.8 Å for Ca", "hse06_gap_eV": 9.49, "r2scan_rvv10_gap_without_spin_orbit_coupling_eV": 7.94, "spin_orbit_coupling_included": false, "bare_ionisation_energy_eV": 9.62, "bare_electron_affinity_eV": 0.12}, "film": {"formula": "ZnS", "space_group": "P6_3mc", "lattice_lengths_A": [3.796, 3.796, 12.425], "face": "(0001)A", "cells_in_the_ending": 4, "outer_planes_before_relaxing": "Zn₃, S₄ at 0.8 Å", "on_the_relaxed_bare_face": "each element's outermost atom lies at a depth of 0.0 Å for Zn and 0.0 Å for S", "note": "The lattice lengths are the unstrained crystal's, and the bare levels the strained film's.", "hse06_gap_eV": 3.44, "r2scan_rvv10_gap_without_spin_orbit_coupling_eV": 2.74, "spin_orbit_coupling_included": true, "bare_ionisation_energy_eV": 6.21, "bare_electron_affinity_eV": 2.77}, "fit": "4 cells of ZnS(0001)A on 4 of CaF₂(111), with [1-210] along [10-1], in 51.0 Å² and 136 atoms; the film is strained by +1.1% and +1.1% in the plane and −0.6% along its normal", "values": {"valence_offset_eV": 4.33, "conduction_offset_eV": -1.72, "work_of_separation_J_per_m2": 0.71, "shortest_distance_across_A": 2.14, "interface_dipole_eV": 0.92, "alignment": "straddling (type I), with the lower conduction edge in ZnS and the higher valence edge in ZnS"}, "standard_errors": {}, "definitions": {"valence_offset_eV": "The film's valence edge less the substrate's.", "conduction_offset_eV": "The film's conduction edge less the substrate's.", "work_of_separation_J_per_m2": "The energy to part the interface into two relaxed slabs, with the film still strained.", "shortest_distance_across_A": "The shortest distance between an atom of the substrate and one of the film.", "interface_dipole_eV": "How far joining raises the film's levels against the substrate's, from where a common vacuum level puts them."}, "search": ["the learned potential PET-MAD, with D3's dispersion, relaxed 32 placings of 2 pairs of endings in its first search and 32 more in its further one, and has a work of separation of 0.82 J/m² for the reported placing", "CaF₂ ends, before relaxing and in one cell of its face, in F, Ca at 0.8 Å, F at 1.6 Å", "ZnS(0001)A is made neutral by a partly filled outer plane, and ends, before relaxing and in 4 cells of its face, in Zn₃, S₄ at 0.8 Å", "this ZnS is the 4H polytype, with four planes of anions to a repeat"], "other_endings": ["in the same functional, on the earlier build, with ZnS ending in S, Zn₄ at 2.3 Å, which ranks 0.54 J/m² behind: valence offset +3.68 eV, conduction offset −2.37 eV, dipole +0.95 eV and work of separation 0.35 J/m², with a bare ionisation energy of 6.92 eV for ZnS and Zn–F nearest across (its joined cell's furthest atom, of F, moved 1.69 Å; less sure, for a rearranged joined cell and a rearranged bare slab)", "in the same functional, on the earlier build, with ZnS ending in S, Zn₄ at 2.3 Å, in a second arrangement of those planes, which ranks 0.55 J/m² behind: valence offset +3.70 eV, conduction offset −2.36 eV, dipole +0.99 eV and work of separation 0.35 J/m², with a bare ionisation energy of 6.95 eV for ZnS and Zn–F nearest across (its joined cell's furthest atom, of S, moved 2.64 Å; less sure, for a rearranged joined cell and a rearranged bare slab)"], "bonding": "shortest distance across 2.14 Å (Zn–F, the film's atom first); contacts within 1.17 times their covalent radii and 0.7 Å of both atoms' shortest: S–Ca 7.8 per nm² at 3.16–3.25 Å", "structure": {"cell_A": [[7.675, 0.0, 0.0], [-3.837, 6.647, 0.0], [0.0, 0.0, 56.0]], "symbols": "F Ca F F Ca F F Ca F F Ca F F Ca F F Ca F F Ca F F Ca F F Ca F F Ca F F Ca F F Ca F F Ca F F Ca F F Ca F F Ca F F Ca F F Ca F F Ca F F Ca F F Ca F F Ca F F Ca F F Ca F Zn S S S S Zn Zn Zn Zn S S S S Zn Zn Zn Zn S S S S Zn Zn Zn Zn S S S S Zn Zn Zn Zn S S S S Zn Zn Zn Zn S S S S Zn Zn Zn Zn S S S S Zn Zn Zn Zn S S S S Zn Zn Zn", "substrate_atoms": 72, "positions_from_the_learned_potential_A": [[0.0, 0.0, 6.95], [1.92, 1.11, 7.76], [0.0, 2.22, 8.55], [1.92, 1.11, 10.09], [-0.0, 2.21, 10.88], [3.84, 6.64, 11.66], [0.0, 2.22, 13.24], [0.0, 0.0, 14.02], [1.92, 1.11, 14.8], [0.0, 0.0, 16.37], [1.92, 1.11, 17.15], [0.0, 2.22, 17.93], [1.91, 1.11, 19.53], [-0.0, 2.22, 20.29], [3.83, 6.64, 21.11], [-0.0, 2.22, 22.69], [3.83, 6.6, 23.42], [1.93, 1.1, 24.24], [-1.91, 3.33, 6.95], [0.0, 4.43, 7.76], [-1.91, 5.54, 8.55], [0.0, 4.43, 10.09], [-1.92, 5.54, 10.88], [5.76, 3.32, 11.66], [-1.92, 5.54, 13.24], [-1.92, 3.32, 14.02], [0.0, 4.43, 14.8], [-1.92, 3.32, 16.37], [-0.0, 4.43, 17.15], [-1.92, 5.54, 17.93], [-0.0, 4.42, 19.53], [-1.92, 5.54, 20.26], [5.75, 3.33, 21.11], [-1.88, 5.56, 22.64], [5.71, 3.34, 23.42], [-0.0, 4.44, 24.24], [3.84, 0.0, 6.95], [5.76, 1.11, 7.76], [3.84, 2.22, 8.55], [5.76, 1.11, 10.09], [3.83, 2.21, 10.88], [0.0, 6.64, 11.66], [3.84, 2.22, 13.24], [3.84, -0.0, 14.02], [5.76, 1.11, 14.8], [3.84, -0.0, 16.37], [5.76, 1.11, 17.15], [3.84, 2.22, 17.93], [5.76, 1.11, 19.53], [3.84, 2.22, 20.26], [3.84, 0.0, 21.06], [3.83, 2.16, 22.64], [-0.0, 6.65, 23.37], [5.74, 1.1, 24.24], [1.92, 3.33, 6.95], [3.84, 4.43, 7.76], [1.92, 5.54, 8.55], [3.84, 4.43, 10.09], [1.92, 5.54, 10.88], [1.92, 3.32, 11.66], [1.92, 5.54, 13.24], [1.92, 3.32, 14.02], [3.84, 4.43, 14.8], [1.92, 3.32, 16.37], [3.84, 4.43, 17.15], [1.92, 5.54, 17.93], [3.84, 4.43, 19.52], [1.92, 5.54, 20.26], [1.92, 3.33, 21.11], [1.87, 5.57, 22.64], [1.95, 3.34, 23.42], [3.83, 4.43, 24.01], [-0.01, 6.63, 49.05], [3.83, 4.42, 48.36], [1.99, 1.06, 48.27], [5.67, 1.05, 48.27], [-0.01, 4.5, 48.26], [2.05, 5.45, 47.39], [-0.01, 2.2, 47.7], [3.83, 2.38, 47.39], [-2.07, 5.45, 47.39], [1.92, 5.53, 45.09], [-0.01, 2.21, 45.29], [3.83, 2.22, 45.08], [-1.93, 5.53, 45.09], [3.83, 4.43, 44.36], [1.89, 1.12, 44.41], [5.77, 1.12, 44.41], [-0.01, 4.4, 44.41], [3.83, 4.42, 42.07], [1.92, 1.1, 42.07], [5.75, 1.1, 42.07], [-0.0, 4.42, 42.07], [3.83, 6.64, 41.31], [1.92, 3.32, 41.31], [5.75, 3.32, 41.31], [-0.0, 6.64, 41.31], [3.83, 6.64, 38.98], [1.92, 3.32, 38.98], [5.75, 3.32, 38.98], [-0.0, 6.64, 38.98], [3.83, 4.42, 38.22], [1.92, 1.1, 38.22], [5.75, 1.1, 38.22], [-0.0, 4.42, 38.22], [3.83, 4.42, 35.89], [1.92, 1.1, 35.89], [5.75, 1.1, 35.89], [-0.0, 4.42, 35.89], [1.92, 5.53, 35.14], [-0.0, 2.21, 35.14], [3.83, 2.21, 35.14], [-1.92, 5.53, 35.14], [1.91, 5.53, 32.8], [-0.0, 2.21, 32.8], [3.83, 2.21, 32.8], [-1.92, 5.53, 32.8], [3.83, 4.42, 32.05], [1.91, 1.1, 32.05], [5.75, 1.1, 32.05], [-0.0, 4.42, 32.05], [3.83, 4.42, 29.75], [1.9, 1.11, 29.73], [5.76, 1.11, 29.73], [-0.0, 4.41, 29.73], [3.83, 6.61, 28.92], [1.94, 3.33, 28.92], [5.72, 3.33, 28.92], [-0.0, 6.64, 29.02], [3.83, 6.5, 26.61], [2.04, 3.4, 26.61], [5.63, 3.4, 26.61], [3.83, 0.0, 26.67], [1.82, 1.17, 26.35], [5.85, 1.17, 26.35], [-0.01, 4.32, 26.35]], "relaxed_positions_A": [[0.0, 0.0, 6.95], [1.92, 1.11, 7.76], [0.0, 2.22, 8.55], [1.92, 1.11, 10.09], [-0.0, 2.21, 10.88], [3.84, 6.64, 11.66], [0.0, 2.22, 13.24], [0.0, 0.0, 14.02], [1.92, 1.11, 14.8], [0.0, 0.0, 16.37], [1.92, 1.11, 17.15], [0.0, 2.22, 17.93], [1.91, 1.11, 19.5], [-0.0, 2.22, 20.29], [3.84, 6.64, 21.08], [-0.0, 2.22, 22.64], [3.84, 6.61, 23.4], [1.92, 1.11, 24.18], [-1.91, 3.33, 6.95], [0.0, 4.43, 7.76], [-1.91, 5.54, 8.55], [0.0, 4.43, 10.09], [-1.92, 5.54, 10.88], [5.76, 3.32, 11.66], [-1.92, 5.54, 13.24], [-1.92, 3.32, 14.02], [0.0, 4.43, 14.8], [-1.92, 3.32, 16.37], [0.0, 4.43, 17.15], [-1.92, 5.54, 17.93], [-0.0, 4.42, 19.5], [-1.92, 5.54, 20.27], [5.75, 3.33, 21.08], [-1.87, 5.57, 22.6], [5.72, 3.34, 23.4], [-0.0, 4.43, 24.18], [3.84, 0.0, 6.95], [5.76, 1.11, 7.76], [3.84, 2.22, 8.55], [5.76, 1.11, 10.09], [3.83, 2.21, 10.88], [0.0, 6.64, 11.66], [3.84, 2.22, 13.24], [3.84, 0.0, 14.02], [5.76, 1.11, 14.8], [3.84, 0.0, 16.37], [5.76, 1.11, 17.15], [3.84, 2.22, 17.93], [5.77, 1.11, 19.5], [3.84, 2.21, 20.27], [3.84, -0.0, 21.02], [3.84, 2.15, 22.6], [-0.0, 6.65, 23.37], [5.75, 1.11, 24.18], [1.92, 3.33, 6.95], [3.84, 4.43, 7.76], [1.92, 5.54, 8.55], [3.84, 4.43, 10.09], [1.92, 5.54, 10.88], [1.92, 3.32, 11.66], [1.92, 5.54, 13.24], [1.92, 3.32, 14.02], [3.84, 4.43, 14.8], [1.92, 3.32, 16.37], [3.84, 4.43, 17.15], [1.92, 5.54, 17.93], [3.84, 4.43, 19.5], [1.92, 5.54, 20.27], [1.93, 3.33, 21.08], [1.87, 5.57, 22.6], [1.95, 3.34, 23.4], [3.84, 4.43, 23.91], [-0.01, 6.63, 49.02], [3.83, 4.43, 48.33], [1.99, 1.07, 48.24], [5.67, 1.06, 48.23], [-0.01, 4.51, 48.23], [2.05, 5.45, 47.36], [-0.01, 2.21, 47.66], [3.83, 2.38, 47.36], [-2.07, 5.46, 47.36], [1.92, 5.54, 45.05], [-0.01, 2.21, 45.26], [3.83, 2.22, 45.05], [-1.93, 5.54, 45.05], [3.83, 4.43, 44.33], [1.89, 1.12, 44.38], [5.77, 1.12, 44.38], [-0.01, 4.41, 44.38], [3.84, 4.43, 42.03], [1.92, 1.11, 42.03], [5.75, 1.11, 42.03], [-0.0, 4.43, 42.03], [3.84, 6.64, 41.28], [1.92, 3.32, 41.28], [5.75, 3.32, 41.28], [-0.0, 6.64, 41.28], [3.84, 6.64, 38.94], [1.92, 3.32, 38.94], [5.75, 3.32, 38.94], [-0.0, 6.64, 38.94], [3.84, 4.43, 38.19], [1.92, 1.11, 38.19], [5.75, 1.11, 38.19], [-0.0, 4.43, 38.19], [3.84, 4.43, 35.86], [1.92, 1.11, 35.86], [5.75, 1.11, 35.86], [-0.0, 4.43, 35.86], [1.92, 5.54, 35.1], [-0.0, 2.21, 35.1], [3.84, 2.21, 35.1], [-1.92, 5.54, 35.1], [1.92, 5.54, 32.77], [-0.0, 2.21, 32.77], [3.84, 2.21, 32.77], [-1.92, 5.54, 32.77], [3.84, 4.43, 32.01], [1.92, 1.11, 32.01], [5.75, 1.11, 32.01], [-0.0, 4.43, 32.01], [3.84, 4.43, 29.71], [1.9, 1.11, 29.68], [5.77, 1.11, 29.68], [-0.0, 4.42, 29.68], [3.84, 6.61, 28.88], [1.95, 3.34, 28.88], [5.73, 3.34, 28.88], [-0.0, 6.64, 28.99], [3.84, 6.5, 26.56], [2.04, 3.39, 26.56], [5.63, 3.39, 26.56], [3.84, -0.0, 26.61], [1.81, 1.17, 26.32], [5.86, 1.17, 26.32], [-0.0, 4.31, 26.32]], "largest_force_eV_per_A": 0.052}, "notes_on_the_results": {"warnings": ["ZnS's bare levels, and so the dipole, are those of its partly filled plane, and may be far from a real surface's. So may the line-up, where the crystals hardly bond.", "The comparison with measurements was made on an earlier build than this pair's runs, and wasn't repeated on theirs."]}, "run_times": ["structure search with the learned potential PET-MAD and D3 (136 atoms): 445 s on 16 vCPUs (AMD EPYC).", "r²SCAN+rVV10 potentials and edges of a bulk crystal in our DFT code, 2 runs (3 to 8 atoms): 7 to 9 s each on 16 vCPUs (AMD EPYC, Intel Xeon).", "HSE06 band edges of a bulk crystal in our DFT code, 2 runs (3 to 8 atoms): 5 to 20 s each on 16 vCPUs (Intel Xeon).", "r²SCAN+rVV10 relaxation of a slab in our DFT code, 5 runs (64 to 136 atoms): 76 to 1,020 s each on 16 vCPUs (AMD EPYC).", "r²SCAN+rVV10 single point of a slab in our DFT code, 5 runs (64 to 136 atoms): 35 to 143 s each on 16 vCPUs (AMD EPYC).", "structure search with the learned potential PET-MAD and D3 (136 atoms): 363 s on 16 vCPUs (AMD EPYC).", "r²SCAN+rVV10 single point of a slab in our DFT code, 3 runs (64 to 136 atoms): 36 to 142 s each on 16 vCPUs (AMD EPYC).", "r²SCAN+rVV10 single point of a slab in our DFT code, 2 runs (64 to 72 atoms): 160 to 200 s each on 8 vCPUs (Intel Xeon).", "potentials and band edges of a bulk crystal in our DFT code, in r²SCAN+rVV10, 2 runs (3 to 8 atoms): 7 to 14 s each on 16 vCPUs (AMD EPYC, Intel Xeon).", "r²SCAN+rVV10 relaxation of a slab in our DFT code (136 atoms): 687 s on 32 vCPUs (Intel Xeon).", "r²SCAN+rVV10 relaxation of a slab in our DFT code (64 atoms): 35 s on 16 vCPUs (AMD EPYC).", "energies of bare slabs, with their faces cut and relaxed, in the learned potential PET-MAD with D3 (64 atoms): 77 s on 4 vCPUs (AMD EPYC).", "HSE06 band edges of CaF₂, at listed points and over the zone, in our DFT code (3 atoms): 7 s on 16 vCPUs (AMD EPYC).", "HSE06 band edges of ZnS, at listed points and over the zone, in our DFT code (8 atoms): 13 s on 16 vCPUs (AMD EPYC)."]}